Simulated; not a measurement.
{"formula": "Y3Pd4In4", "space_group": "Immm", "property": "orbital make-up of the electronic states", "method": {"name": "r²SCAN, with Löwdin's projections of the states", "program": "our DFT code", "known_error": "In our tests on 61 crystals, our DFT code and VASP agreed within 0.05 eV on a centre and 1 point on a share nine times in ten, but another choice of orbitals often changes a share by 10 to 60% of itself, and typically moves a centre by 0.1 eV, or by 0.3 for an early metal's d and 0.7 for a metal's p."}, "notes": ["Our DFT code projects the states on free atoms' orbitals, made orthogonal by Löwdin's method, and our own script averages over energy, so counts and shares are approximate.", "A shell's centre is the mean energy of the middle 80% of its filled states, over all its element's atoms, and its marks are the means around their 10% and 90% points. Its count includes its share of the bonds, so a formally empty shell has one too.", "Energies are from the Fermi level, and states are counted down to −12 eV, or −17 for Y 4d, In 5s and In 5p. A shell may have gaps between its marks, so its centre is a mean and needn't be a level. Weight in a distant band can pull a mark far out, and the centre too.", "Densities of states are of both spins, and are converged to about 5%, except beside narrow peaks and in dips. Those at the Fermi level are averaged over about 0.1 eV, so beside a steep edge they take in its tail.", "The rest of the states lies in shells that aren't named, such as most elements' outer s, or in no orbital, as between the atoms. Most metals' empty p shells aren't projected on, so their neighbours' counts and shares take in part of that weight.", "The d shell of Y is wide enough to take in part of the neighbours' states, so its weight in the filled states and at the Fermi level can be too high.", "These states are calculated without spin–orbit coupling, which would split In 5p."], "values": {"filled_shells": {"Y 4d": {"electrons_per_atom": 1.9, "centre_eV": -2.31, "lower_mark_eV": -5.3, "upper_mark_eV": -0.2}, "Pd 4d": {"electrons_per_atom": 9.3, "centre_eV": -3.36, "lower_mark_eV": -4.3, "upper_mark_eV": -2.3}, "In 5s": {"electrons_per_atom": 1.1, "centre_eV": -5.94, "lower_mark_eV": -8.2, "upper_mark_eV": -1.6}, "In 5p": {"electrons_per_atom": 2.2, "centre_eV": -2.83, "lower_mark_eV": -6.3, "upper_mark_eV": -0.5}}, "states_at_the_fermi_level_per_eV_per_atom": 0.58, "mean_states_per_eV_per_atom_in_ranges_from_the_fermi_level": {"−1.5 to 0 eV": 0.47, "−0.3 to 0 eV": 0.53, "0 to 0.3 eV": 0.63, "0 to 1.5 eV": 0.53}, "shares_at_the_fermi_level_percent": {"Y 4d": 43, "In 5p": 28, "Pd 4d": 10, "In 5s": 3, "the rest": 15}, "states_at_the_fermi_level_per_eV_per_atom_of_its_element": {"Y 4d": 0.93, "Pd 4d": 0.16, "In 5s": 0.052, "In 5p": 0.45}}, "structure": {"cell": {"a": 3.945, "b": 7.962, "c": 15.214}, "sites": [["Y", "2a", 0, 0, 0], ["Y", "4j", 0.5, 0, 0.3851], ["Pd", "4h", 0, 0.1911, 0.5], ["Pd", "4i", 0, 0, 0.2335], ["In", "8l", 0, 0.3036, 0.3313]], "relaxed_in": "r²SCAN", "starting_structure": "a guess, made by putting other elements into a known structure and scaling its cell"}, "ground_state": {"method": "r²SCAN", "program": "our DFT code", "energy_above_hull_meV_per_atom": 70, "magnetic_order": "none"}, "notes_on_the_results": {"notes": ["Within 1.5 eV of the Fermi level the density of states, per eV and atom and averaged over about 0.1 eV, is highest (0.65) at +0.25 eV. Within 1.5 eV of the Fermi level it is lowest (0.38) at the lower end of that range."]}, "run_times": {"this_property": ["Our DFT code, r²SCAN single point with density of states (11 atoms, 9×9×9 k-mesh, 17×17×17 k-mesh for the density of states): 98 s on 16 vCPUs (AMD EPYC)."]}}